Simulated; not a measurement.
{"formula": "FrPbBi", "space_group": "Imm2", "property": "band gap", "method": {"name": "HSE06, without phonons or spin–orbit coupling, but for the values that name the coupling", "program": "dft", "known_error": "In our tests on 27 semiconductors to which it gave under 1 eV, HSE06 missed the measured gap by 0.2 eV on average."}, "notes": ["HSE06's band edges were sought on its k-mesh, at points where the ground state's bands lie at or near their edges, and where its own levels pointed to a narrower gap. So a place that symmetry doesn't fix is usually taken from those bands, and is only rough.", "The change that spin–orbit coupling makes to the gap is from HSE06 made self-consistent with it.", "In our tests on 16 gaps under 4 eV, HSE06 with the coupling was 0.2 eV narrower than measured on average, and it can be 1 eV narrower in an ionic crystal.", "Coordinates of k are in the reciprocal axes of the conventional cell.", "The remaining notes are on the crystal's structure and ground state.", "Nearly all the compounds of Fr from which the hull is built are copies of like elements' compounds, so a missing competing phase is likelier than usual.", "The ground state's two gaps alone don't show whether spin–orbit coupling has inverted the bands."], "caution": "Some of these results are doubtful; see the notes after them.", "values": {"band_gap_eV": 0.74, "gap_type": "indirect", "valence_top_at": "zone-boundary point k = (0.5, 0.5, 0.5)", "conduction_bottom_at": "near k = (0.5, 0, 0)", "least_direct_gap_eV": 0.82, "least_direct_gap_at": "zone-boundary point k = (0.5, 0.5, 0.5)", "band_gap_with_spin_orbit_eV": 0.62, "least_direct_gap_with_spin_orbit_eV": 0.67}, "structure": {"cell": {"a": 7.042, "b": 7.299, "c": 10.156}, "sites": [["Fr", "2a", 0, 0, 0], ["Fr", "2b", 0, 0.5, 0.2528], ["Pb", "4d", 0, 0.2143, 0.6051], ["Bi", "4c", 0.216, 0, 0.3874]], "relaxed_in": "r²SCAN+rVV10", "starting_structure": "a guess, made by putting other elements into another crystal's structure, with its cell estimated from like compounds, by learned potentials and a fit to DFT's volumes"}, "ground_state": {"method": "r²SCAN+rVV10", "program": "dft", "energy_above_hull_meV_per_atom": 0, "band_gap_eV": 0.53, "band_gap_with_spin_orbit_eV": 0.45, "magnetic_order": "none"}, "notes_on_the_results": {"notes": ["In so narrow a gap the coupling may have inverted the bands, which this calculation doesn't check."]}, "run_times": {"this_property": ["HSE06 single point with band energies, 5 runs (6 atoms): from 10 s (48 k-points, bands at 1 k-point) to 35 s (4×4×4 k-mesh, bands at 3 k-points) on 16 vCPUs, summing to 94 s.", "HSE06+SOC single point with band energies, 2 runs (6 atoms, 48 k-points): 4.2 min (bands at 1 k-point) and 11 min (bands at 2 k-points) on 32 vCPUs.", "Together these used 8.3 vCPU-hours."]}}